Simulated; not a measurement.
{"formula": "YMnGa4", "space_group": "Pmma", "property": "orbital make-up of the electronic states", "method": {"name": "r²SCAN, with Löwdin's projections of the states", "program": "our DFT code", "known_error": "In our tests on 61 crystals, our DFT code and VASP agreed within 0.05 eV on a centre and 1 point on a share nine times in ten, but another choice of orbitals often changes a share by 10 to 60% of itself, and typically moves a centre by 0.1 eV, or by 0.3 for an early metal's d and 0.7 for a metal's p."}, "notes": ["Our DFT code projects the states on free atoms' orbitals, made orthogonal by Löwdin's method, and our own script averages over energy, so counts and shares are approximate.", "A shell's centre is the mean energy of the middle 80% of its filled states, over all its element's atoms, and its marks are the means around their 10% and 90% points. Its count includes its share of the bonds, so a formally empty shell has one too.", "Energies are from the Fermi level, and states are counted down to −12 eV, or −17 for Y 4d, Ga 4s and Ga 4p. A shell may have gaps between its marks, so its centre is a mean and needn't be a level. Weight in a distant band can pull a mark far out, and the centre too.", "Densities of states are of both spins, and are converged to about 5%, except beside narrow peaks and in dips. Those at the Fermi level are averaged over about 0.1 eV, so beside a steep edge they take in its tail.", "The rest of the states lies in shells that aren't named, such as most elements' outer s, or in no orbital, as between the atoms. Most metals' empty p shells aren't projected on, so their neighbours' counts and shares take in part of that weight.", "The d shell of Y is wide enough to take in part of the neighbours' states, so its weight in the filled states and at the Fermi level can be too high.", "The remaining notes are on the crystal's structure and ground state.", "r²SCAN can give a metal moments that are too large, or that the real one lacks, and can choose the wrong order."], "caution": "The crystal's structure or ground state is in some doubt; see the notes after the results.", "values": {"filled_shells": {"Y 4d": {"electrons_per_atom": 2.2, "centre_eV": -2.57, "lower_mark_eV": -6.9, "upper_mark_eV": -0.5}, "Mn 3d": {"electrons_per_atom": 5.8, "centre_eV": -2.38, "lower_mark_eV": -4.2, "upper_mark_eV": -0.6}, "Ga 4s": {"electrons_per_atom": 1.1, "centre_eV": -6.49, "lower_mark_eV": -9.9, "upper_mark_eV": -2.3}, "Ga 4p": {"electrons_per_atom": 2.1, "centre_eV": -3.54, "lower_mark_eV": -8.3, "upper_mark_eV": -0.8}}, "states_at_the_fermi_level_per_eV_per_atom": 0.35, "mean_states_per_eV_per_atom_in_ranges_from_the_fermi_level": {"−1.5 to 0 eV": 0.49, "−0.3 to 0 eV": 0.39, "0 to 0.3 eV": 0.34, "0 to 1.5 eV": 0.46}, "shares_at_the_fermi_level_percent": {"Ga 4p": 34, "Mn 3d": 34, "Y 4d": 18, "Ga 4s": 8, "the rest": 5}, "states_at_the_fermi_level_per_eV_per_atom_of_its_element": {"Y 4d": 0.38, "Mn 3d": 0.72, "Ga 4s": 0.041, "Ga 4p": 0.18}}, "structure": {"cell": {"a": 7.676, "b": 4.01, "c": 6.876}, "sites": [["Y", "2e", 0.25, 0, 0.3645], ["Mn", "2e", 0.25, 0, 0.7984], ["Ga", "2a", 0, 0, 0], ["Ga", "2f", 0.25, 0.5, 0.0449], ["Ga", "4j", 0.0669, 0.5, 0.6751]], "relaxed_in": "r²SCAN", "starting_structure": "a guess, made by putting other elements into a known structure and scaling its cell"}, "ground_state": {"method": "r²SCAN", "program": "our DFT code", "energy_above_hull_meV_per_atom": 100, "magnetic_order": "antiferromagnetic"}, "notes_on_the_results": {"notes": ["Within 1.5 eV of the Fermi level the density of states, per eV and atom and averaged over about 0.1 eV, is highest (0.74) at +1.35 eV. Within 1.5 eV of the Fermi level it is lowest (0.32) at +0.20 eV.", "The remaining notes are on the crystal's structure and ground state.", "Another structure of this formula, one built by analogy with a form of YNiGa₄, in space group Cmcm, lies 24 meV per atom below the crystal."]}, "run_times": {"this_property": ["Our DFT code, r²SCAN single point with density of states (12 atoms, 225 k-points, 1,440-point k-mesh for the density of states, spin-polarised): 2.9 min on 16 vCPUs (Intel Xeon)."]}}